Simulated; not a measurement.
{"reaction": "MoO2Br2 + SiF(OH)(OSiH3)2 → MoO(OSiF(OSiH3)2)(OH)Br2", "site": "SiF(OH)(OSiH3)2 stands for a silanol beside a fluoride. The surface is silica.", "what": "Addition across Mo=O. It breaks H–O, and makes Mo–O and H–O.", "about": "In area-selective deposition, unwanted growth often starts at a few sites or flaws of the surface that should stay bare. This is one first reaction at such a site, of a precursor, a fragment of one, an inhibitor, a co-reactant or a by-product. The second reactant is a small molecule that stands for one site of a surface, and its other groups only cap the bonds that would go on into the solid. It's free in the gas, so it lacks the solid's stiffness, crowding and neighbouring sites, and a cap that bends round and binds can set a value or a trend. Each molecule is taken as a monomer, though some dimerise, as many of Al's do. The entropies and rates are those of two free molecules, so they don't give a chance of sticking to a surface. The reaction was listed by rule, so the same pair may react faster in another way, and its molecules may never have been made. A complex may be held by a cap, and needn't be the lowest. Formulas show which atoms were joined at the start, and no multiple bonds.", "method": {"program": "PySCF 2.15.1, in Gaussian basis sets with density fitting. Elements beyond Kr have scalar-relativistic core potentials, and lighter ones no relativity.", "search": "The learned potential OrbMol-v2 searched each molecule's shapes, conformers and spins. It sought the path from random guesses with the bonds half made, and by drawing the free molecules together, and followed each saddle down on both sides. Isomers of one complex are taken to interconvert freely.", "structures": "The lowest few forms of each molecule and the lowest path's saddles were relaxed in ωB97X-D3(BJ), in def2-TZVP with def2-SVP on C and H. So were that path's intermediates, and the reactants' complex and the deepest one where the potential binds them by over 34 kJ/mol, in one whole spin. That functional also gave the harmonic vibrations (by finite differences), the dipoles, the Mayer bond orders and the Hirshfeld charges, whose free atoms are spherical, spin-restricted Hartree–Fock ones.", "energies": "Single points on those structures in def2-TZVPD, with no counterpoise correction. ωB97M-V is the main method, and each molecule has the spin that is lowest in it. Open shells are unrestricted, and so is a singlet saddle, pair's complex or molecule with a partly filled d shell, where ωB97X-D3(BJ) finds that lower. Those states were tested for stability only in that functional, from which the others start. The d⁰ molecules of Cr, Ru and Os were tested too, unless a doubt says otherwise, but are taken as open shells only where all four functionals prefer that by 8 kJ/mol or more, since exact exchange favours it. Other singlet molecules are restricted and untested. r²SCAN has no exact exchange, and usually puts barriers too low. Spin–orbit coupling is left out, but for the levels of free O, OH and halogen atoms, which are from separate first-order PBE0 runs in our DFT code.", "thermal_terms": "Ideal gases at 1 bar, of rigid rotors with unscaled harmonic vibrations, each in one conformer. The entropy of modes under about 100 cm⁻¹ is damped by Grimme's formula. All the methods share these terms.", "rates": "Transition-state theory from the free reactants over each saddle, with Eckart's tunnelling. That is in series with their meeting, as hard spheres 5 Å across, and with the products' parting, by detailed balance with such a meeting (or for a single product, with its falling apart at kT/h). They're forward rates, in the limit of high pressure, with any complex in a steady state. An error of 10 kJ/mol changes one eightfold at 300 °C. The shared entropies' error can be tenfold too, and isn't in the spread."}, "known_errors": ["Against measurements on small molecules, ωB97M-V missed three of our five marks. Its reaction enthalpies are off by 7 kJ/mol on average (8%) in 27 cases with no transition metal, which passed, and by 20 (24%) in 14 with one, which missed. Its 16 rates of abstraction are off threefold on average, which passed. Its 12 other rates are off twentyfold, and their changes between like cases by 106%, which missed. The worst are its only two of transition metals: Ti(NMe2)4 with NH3 is ten million times too slow, for no known reason, and Fe(CO)4 with H2, which changes spin, 20,000 times too fast. Its 20 activation energies are off by 7 kJ/mol (42%), which missed. In that order CCSD(T), which lacks that Ti case, is off by 6%, 16%, elevenfold, eightfold and 21%. Four more cases have no calculated rate. Nearly all the rates are of silanes and germanes, and none is of Mo, W, Ru, Rh or Ir, nor of an exchange between centres, a silylation, an addition to an oxo or a transfer of O.", "In 47 random cases with a rate, most of them small, a separate search from other random starts gave one over ten times higher in 1 (2%), by 300,000 times, and over ten times lower in 2.", "DFT refines only the potential's lowest saddle for a stage, unless that fails. ", "No site's model was checked against a measurement on a surface. So a small difference between two sites may be chance."], "molecules": {"MoO2Br2": {"spin": "singlet", "charges_e": ["Mo +0.83"], "dipole_D": 1.25, "symmetry_number": 2}, "SiF(OH)(OSiH3)2": {"spin": "singlet", "reacting_bonds": ["H–O 0.96 Å, order 0.93"], "dipole_D": 1.27, "symmetry_number": 1}, "MoO(OSiF(OSiH3)2)(OH)Br2": {"spin": "singlet", "reacting_bonds": ["Mo–O 1.84 Å, order 0.96", "H–O 0.97 Å, order 0.93"], "charges_e": ["Mo +0.89"], "dipole_D": 2.76, "symmetry_number": 1}}, "the_parted_bond_in_the_product": "H–O 4.10 Å, order 0.00", "reaction_enthalpy_at_298_K_kJ_mol": {"ωB97M-V": -21.5, "PW6B95-D3(BJ)": -30.5, "PBE0-D3(BJ)": -24.8, "r²SCAN-D4": -25.6, "range": "9.0 kJ/mol, 35% of their mean size", "signs": "agree"}, "of_which_zero_point_kJ_mol": 7.1, "reaction_entropy_at_298_K_J_mol_K": -221.9, "ωB97M-V_reaction_free_energy_at_1_bar_kJ_mol": {"100 °C": 61.4, "200 °C": 83.4, "300 °C": 105.2, "400 °C": 126.7}, "paths": [{"whole_spin": "singlet", "tries": 224, "path": "The lowest found. A lower one may exist.", "stages": [{"saddle_between": "the reactants' complex and the product, by descents on the potential, whose saddle is like this one", "imaginary_mode_cm-1": "1394i", "enthalpy_over_the_free_reactants_at_298_K_kJ_mol": {"ωB97M-V": 62.3, "PW6B95-D3(BJ)": 50.0, "PBE0-D3(BJ)": 51.7, "r²SCAN-D4": 47.6, "range": "14.7 kJ/mol, 28% of their mean size", "signs": "agree"}, "of_which_zero_point_kJ_mol": -2.9, "entropy_at_298_K_J_mol_K": -231.0, "parting": ["H–O 1.26 Å, order 0.36"], "forming": ["Mo–O 2.12 Å, order 0.53", "H–O 1.17 Å, order 0.52"], "charge_on_the_first_reactants_atoms_e": 0.13, "structure_Å": "Mo 0.00 0.00 0.00; Br -0.79 -1.68 1.50; Br 0.50 -1.55 -1.83; O 1.52 0.32 0.53; O -0.95 1.42 0.48; O -0.48 1.22 -1.67; H -1.02 1.73 -0.64; Si -0.99 1.10 -3.21; F -1.64 2.51 -3.55; O -2.15 -0.02 -3.33; Si -2.94 -0.99 -2.26; H -2.66 -2.41 -2.54; H -4.40 -0.71 -2.34; H -2.49 -0.66 -0.88; O 0.20 0.84 -4.25; Si 0.92 -0.33 -5.16; H 1.06 0.19 -6.54; H 0.08 -1.56 -5.17; H 2.25 -0.63 -4.60"}], "lowest_complexes_found": [{"what": "the reactants' complex", "enthalpy_over_the_free_reactants_at_298_K_kJ_mol": {"ωB97M-V": -37.9, "PW6B95-D3(BJ)": -40.8, "PBE0-D3(BJ)": -34.1, "r²SCAN-D4": -29.8, "range": "11.0 kJ/mol, 31% of their mean size", "signs": "agree"}, "entropy_at_298_K_J_mol_K": -192.6, "parting": ["H–O 0.96 Å, order 0.91"], "forming": ["Mo–O 2.48 Å, order 0.17", "H–O 2.67 Å, order 0.00"], "charge_on_the_first_reactants_atoms_e": 0.0}]}], "rates": {"°C": [100, 200, 300, 400], "log10_rate_constant_cm3_per_molecule_and_s": {"ωB97M-V": [-26.6, -24.8, -23.5, -22.6], "PW6B95-D3(BJ)": [-24.8, -23.4, -22.4, -21.7], "PBE0-D3(BJ)": [-25.1, -23.6, -22.6, -21.8], "r²SCAN-D4": [-24.5, -23.2, -22.2, -21.5], "range": [2.1, 1.6, 1.3, 1.1]}, "ωB97M-V_log10_chance_per_collision": [-16.9, -15.2, -14.0, -13.1], "ωB97M-V_limited_at_300_°C_by": "a saddle", "ωB97M-V_tunnelling_factor_at_the_highest_saddle": [4.4, 2.3, 1.8, 1.5]}, "run_times": ["search over shapes, conformers and spins, with the learned potential OrbMol-v2, 3 runs (5 to 19 atoms): 17 to 109 s each on 4 vCPUs (AMD EPYC, Intel Xeon).", "ωB97X-D3(BJ) relaxations and vibrations, and single points in four functionals, in PySCF, 2 runs (5 to 14 atoms): 280 to 922 s each on 8 vCPUs (AMD EPYC).", "ωB97X-D3(BJ) relaxations and vibrations, and single points in four functionals, in PySCF (19 atoms): 5,391 s on 32 vCPUs (AMD EPYC).", "search for a reaction's path, with the learned potential OrbMol-v2, 2 runs (19 atoms): 394 to 463 s each on 16 vCPUs (AMD EPYC, Intel Xeon).", "ωB97X-D3(BJ) saddle search and vibrations, and single points in four functionals, in PySCF (19 atoms): 2,279 s on 32 vCPUs (AMD EPYC).", "ωB97X-D3(BJ) relaxation of a complex, its vibrations, and single points in four functionals, in PySCF (19 atoms): 4,723 s on 32 vCPUs (AMD EPYC)."]}